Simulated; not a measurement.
{"material": "Fd-3m Ge(111) on I4/mcm AgAuF₄(112)", "family": "junctions of semiconductors and insulators", "design": {"substrate": "AgAuF4", "film": "Ge", "fit": 1}, "method": "One abrupt interface between two stoichiometric slabs in vacuum, at 0 K, with the film strained to the substrate. Indices are on the axes of each space group's standard setting. Each crystal was relaxed beforehand in r²SCAN+rVV10 in VASP. The learned potential PET-MAD ranked its faces and endings, and with D3 chose the arrangement, and but for magnetic metals and some other magnets set the film's thinning and inner displacements and each slab's far face, which DFT holds as they are. r²SCAN+rVV10 in our DFT code (PAW, 480 eV, dipole correction) relaxed up to 6 Å on each side of the interface, and the same atoms of each slab alone, for up to three pairs of endings. The values are those of the pair with the highest work of separation less the cost of its two cuts, which is the potential's less what the bare slabs gain in DFT. Band edges are those of the unstrained bulk crystals in HSE06, plus any spin–orbit shift from r²SCAN in VASP, lined up by the atoms' potentials in each slab's middle, and followed to the interface along any field there.", "check_against_measurements": {"summary": "The valence offsets were compared with published measurements on 103 pairs, whatever face was measured, and the conduction offsets on 40, many of them derived from measured gaps. They were 0.91 and 0.93 eV off (root mean square). Half of the valence offsets were within 0.38 eV, but 19 missed by over 1 eV, and the worst by 3.9 eV. Sorted afterwards, those with a face that is said to be made neutral by a partly filled plane, or with a warning of a field, did no better than predicting no change, and those with a gap of over 6 eV were about 1.2 eV off. The work and the dipole are unchecked. About a fifth of the library was added after this comparison: most of its magnets, ordered alloys and semimetals, every crystal of over 24 atoms, and those with Pr, Nd or a noble gas.", "properties": {"valence offset": {"bar": "missed, with a mean error in a change of 0.92 eV, against a bar of 0.35 and 1.76 for predicting no change", "least_change_taken_as_resolved": "0.95 eV"}, "conduction offset": {"bar": "missed, with a mean error in a change of 0.70 eV, against a bar of 0.35 and 1.42 for predicting no change", "least_change_taken_as_resolved": "0.95 eV"}}}, "known_limit": "Our DFT code often warns that a k-mesh, which is shifted off Γ, lacks the crystal's symmetry. For 107 bulk crystals with that warning, the HSE06 gaps were within 0.1 eV of VASP's. Its effect on the slabs is untested.", "warnings": ["Nothing tests how far the two crystals would react in time, or whether this interface could be grown. Other faces, endings or oxygen contents can give very different values."], "caution": "Some of these results are doubtful; see the notes after them.", "substrate": {"formula": "AgAuF4", "space_group": "I4/mcm", "lattice_lengths_A": [5.623, 5.623, 10.803], "face": "(112)", "cells_in_the_ending": 1, "outer_planes_before_relaxing": "F, F₂ at 1.1 Å, Ag₂Au₂F at 1.9 Å, F at 2.2 Å", "on_the_relaxed_bare_face": "each element's outermost atom lies at a depth of 0.0 Å for F, 1.9 Å for Au and 2.0 Å for Ag", "hse06_gap_eV": 2.3, "r2scan_rvv10_gap_without_spin_orbit_coupling_eV": 1.03, "spin_orbit_coupling_included": true, "bare_ionisation_energy_eV": 8.18, "bare_electron_affinity_eV": 5.88}, "film": {"formula": "Ge", "space_group": "Fd-3m", "lattice_lengths_A": [5.658, 5.658, 5.658], "face": "(111)", "cells_in_the_ending": 1, "outer_planes_before_relaxing": "Ge, Ge at 0.8 Å", "note": "The lattice lengths are the unstrained crystal's, and the bare levels the strained film's.", "hse06_gap_eV": 0.67, "r2scan_rvv10_gap_without_spin_orbit_coupling_eV": 0.44, "spin_orbit_coupling_included": true, "bare_ionisation_energy_eV": 4.53, "bare_electron_affinity_eV": 3.85}, "fit": "4 cells of Ge(111) on 1 of AgAuF₄(112), with [1-21] along [11-1], in 53.3 Å² and 144 atoms; the film is strained by −0.6% and −3.2% in the plane and +1.1% along its normal", "values": {"valence_offset_eV": 1.8, "conduction_offset_eV": 0.17, "work_of_separation_J_per_m2": 2.18, "shortest_distance_across_A": 1.78, "interface_dipole_eV": -1.85, "alignment": "staggered (type II), with the lower conduction edge in AgAuF₄ and the higher valence edge in Ge"}, "standard_errors": {"valence_offset_eV": 0.2, "conduction_offset_eV": 0.2, "interface_dipole_eV": 0.2}, "definitions": {"valence_offset_eV": "The film's valence edge less the substrate's.", "conduction_offset_eV": "The film's conduction edge less the substrate's.", "work_of_separation_J_per_m2": "The energy to part the interface into two relaxed slabs, with the film still strained.", "shortest_distance_across_A": "The shortest distance between an atom of the substrate and one of the film.", "interface_dipole_eV": "How far joining raises the film's levels against the substrate's, from where a common vacuum level puts them.", "standard_errors": "Rough allowances for tied endings, a field in a slab, charge in r²SCAN's bands or a semimetal's gap on the k-mesh. They aren't statistical, and leave out the method's own error."}, "search": ["the learned potential PET-MAD, with D3's dispersion, relaxed 32 placings, and has a work of separation of 2.25 J/m² for this one", "AgAuF₄ ends, before relaxing and in one cell of its face, in F, F₂ at 1.1 Å, Ag₂Au₂F at 1.9 Å, F at 2.2 Å", "Ge ends, before relaxing and in one cell of its face, in Ge, Ge at 0.8 Å", "the far face of Ge, away from the interface, is capped with hydrogen, which the count of atoms includes"], "other_endings": [], "bonding": "shortest distance across 1.78 Å (Ge–F, the film's atom first); contacts within 1.17 times their covalent radii and 0.7 Å of both atoms' shortest: Ge–F 5.6 per nm² at 1.78–1.79 Å, Ge–Au 1.9 per nm² at 2.35 Å", "structure": {"cell_A": [[6.707, 0.0, 0.0], [0.0, 7.952, 0.0], [0.0, 0.0, 60.48]], "symbols": "F F F F Ag Ag Au Au F F F F F F F F Ag Ag Au Au F F F F F F F F Ag Ag Au Au F F F F F F F F Ag Ag Au Au F F F F F F F F Ag Ag Au Au F F F F F F F F Ag Ag Au Au F F F F F F F F Ag Ag Au Au F F F F Ge Ge Ge Ge Ge Ge Ge Ge Ge Ge Ge Ge Ge Ge H Ge Ge Ge Ge Ge Ge Ge Ge Ge Ge Ge Ge Ge Ge H Ge Ge Ge Ge Ge Ge Ge Ge Ge Ge Ge Ge Ge Ge H Ge Ge Ge Ge Ge Ge Ge Ge Ge Ge Ge Ge Ge Ge H", "substrate_atoms": 84, "positions_from_the_learned_potential_A": [[4.98, 5.96, 6.8], [5.98, 0.62, 8.02], [5.98, 3.35, 8.02], [2.75, 5.97, 8.35], [1.36, 4.03, 8.8], [1.36, 7.9, 8.8], [4.68, 5.96, 8.67], [4.8, 1.99, 8.7], [6.6, 5.96, 9.02], [3.58, 3.35, 9.38], [3.57, 0.63, 9.39], [0.77, 1.99, 10.07], [4.39, 5.97, 10.63], [1.54, 4.58, 11.19], [1.54, 7.34, 11.19], [5.23, 1.99, 11.66], [3.81, 7.95, 11.93], [3.8, 3.98, 11.93], [0.45, 1.99, 12.0], [0.43, 5.96, 12.0], [2.38, 1.98, 12.29], [6.04, 7.35, 12.82], [6.04, 4.57, 12.82], [3.1, 5.96, 13.26], [0.16, 1.99, 13.94], [3.92, 0.6, 14.38], [3.92, 3.38, 14.38], [0.87, 5.96, 14.9], [6.16, 3.98, 15.2], [6.16, 0.0, 15.2], [2.81, 5.96, 15.2], [2.81, 1.99, 15.2], [4.75, 5.96, 15.5], [1.69, 3.38, 16.02], [1.69, 0.6, 16.02], [5.45, 1.99, 16.46], [2.52, 5.96, 17.14], [6.28, 4.57, 17.58], [6.28, 7.35, 17.58], [3.23, 1.99, 18.1], [1.81, 0.0, 18.4], [1.81, 3.98, 18.4], [5.16, 1.99, 18.4], [5.16, 5.96, 18.4], [0.4, 1.99, 18.7], [4.05, 7.35, 19.22], [4.05, 4.57, 19.22], [1.1, 5.96, 19.66], [4.87, 1.99, 20.34], [1.93, 0.6, 20.78], [1.93, 3.38, 20.78], [5.58, 5.96, 21.3], [4.17, 3.98, 21.6], [4.17, 0.0, 21.6], [0.81, 5.96, 21.6], [0.81, 1.99, 21.6], [2.75, 5.96, 21.9], [6.41, 3.38, 22.42], [6.41, 0.6, 22.42], [3.46, 1.99, 22.86], [0.52, 5.96, 23.54], [4.33, 4.58, 23.99], [4.34, 7.33, 24.01], [1.34, 2.0, 24.6], [6.57, 0.02, 24.92], [6.61, 3.95, 24.78], [3.29, 1.99, 24.81], [3.21, 5.95, 24.8], [5.23, 2.01, 25.01], [2.1, 7.34, 25.61], [2.1, 4.57, 25.64], [5.71, 5.78, 26.13], [3.16, 2.01, 26.79], [0.17, 1.07, 27.2], [0.8, 5.57, 28.03], [3.66, 6.09, 27.96], [2.26, 3.82, 27.94], [2.25, 0.01, 27.94], [5.59, 5.89, 28.06], [0.5, 1.92, 29.04], [1.33, 6.95, 30.01], [3.83, 4.03, 29.85], [4.06, 0.53, 29.84], [5.54, 6.04, 30.01], [6.5, 4.42, 52.14], [0.89, 2.43, 51.33], [0.89, 2.42, 48.89], [5.34, 2.42, 48.03], [5.33, 2.42, 45.58], [6.43, 4.41, 44.73], [6.45, 4.41, 42.28], [0.84, 2.42, 41.43], [0.86, 2.42, 38.98], [5.31, 2.42, 38.12], [5.3, 2.44, 35.67], [6.42, 4.4, 34.73], [6.44, 4.39, 32.25], [0.81, 2.45, 31.29], [6.52, 4.42, 53.68], [6.5, 0.44, 52.14], [0.89, 6.4, 51.33], [0.89, 6.4, 48.89], [5.34, 6.4, 48.03], [5.33, 6.4, 45.58], [6.43, 0.43, 44.73], [6.45, 0.43, 42.28], [0.84, 6.4, 41.43], [0.86, 6.4, 38.98], [5.31, 6.4, 38.12], [5.34, 6.38, 35.67], [6.4, 0.45, 34.82], [6.42, 0.58, 32.39], [0.8, 6.51, 31.65], [6.52, 0.44, 53.68], [3.15, 6.4, 52.14], [4.25, 4.42, 51.33], [4.24, 4.41, 48.89], [1.99, 4.41, 48.03], [1.98, 4.41, 45.58], [3.08, 6.4, 44.73], [3.09, 6.4, 42.28], [4.19, 4.41, 41.43], [4.21, 4.41, 38.98], [1.96, 4.41, 38.12], [1.94, 4.39, 35.68], [3.08, 6.37, 34.85], [3.07, 6.37, 32.42], [4.12, 4.35, 31.58], [3.16, 6.41, 53.68], [3.15, 2.43, 52.14], [4.25, 0.44, 51.33], [4.24, 0.44, 48.89], [1.99, 0.43, 48.03], [1.98, 0.43, 45.58], [3.08, 2.42, 44.73], [3.09, 2.42, 42.28], [4.19, 0.43, 41.43], [4.21, 0.43, 38.98], [1.96, 0.43, 38.12], [1.95, 0.41, 35.69], [3.03, 2.4, 34.82], [2.96, 2.39, 32.39], [4.15, 0.43, 31.6], [3.16, 2.43, 53.68]], "relaxed_positions_A": [[4.98, 5.96, 6.8], [5.98, 0.62, 8.02], [5.98, 3.35, 8.02], [2.75, 5.97, 8.35], [1.36, 4.03, 8.8], [1.36, 7.9, 8.8], [4.68, 5.96, 8.67], [4.8, 1.99, 8.7], [6.6, 5.96, 9.02], [3.58, 3.35, 9.38], [3.57, 0.63, 9.39], [0.77, 1.99, 10.07], [4.39, 5.97, 10.63], [1.54, 4.58, 11.19], [1.54, 7.34, 11.19], [5.23, 1.99, 11.66], [3.81, 7.95, 11.93], [3.8, 3.98, 11.93], [0.45, 1.99, 12.0], [0.43, 5.96, 12.0], [2.38, 1.98, 12.29], [6.04, 7.35, 12.82], [6.04, 4.57, 12.82], [3.1, 5.96, 13.26], [0.16, 1.99, 13.94], [3.92, 0.6, 14.38], [3.92, 3.38, 14.38], [0.87, 5.96, 14.9], [6.16, 3.98, 15.2], [6.16, 0.0, 15.2], [2.81, 5.96, 15.2], [2.81, 1.99, 15.2], [4.75, 5.96, 15.5], [1.69, 3.38, 16.02], [1.69, 0.6, 16.02], [5.45, 1.99, 16.46], [2.52, 5.96, 17.14], [6.28, 4.57, 17.58], [6.28, 7.35, 17.58], [3.23, 1.99, 18.1], [1.81, 0.0, 18.4], [1.81, 3.98, 18.4], [5.16, 1.99, 18.4], [5.16, 5.96, 18.4], [0.4, 1.99, 18.7], [4.05, 7.35, 19.22], [4.05, 4.57, 19.22], [1.1, 5.96, 19.66], [4.87, 1.99, 20.34], [1.93, 0.6, 20.78], [1.93, 3.38, 20.78], [5.58, 5.96, 21.3], [4.17, 3.98, 21.6], [4.17, 0.0, 21.6], [0.81, 5.96, 21.6], [0.81, 1.99, 21.6], [2.75, 5.96, 21.9], [6.41, 3.38, 22.42], [6.41, 0.6, 22.42], [3.46, 1.99, 22.86], [0.52, 5.96, 23.54], [4.3, 4.57, 23.98], [4.31, 7.33, 24.0], [1.33, 1.98, 24.57], [6.54, 0.01, 24.92], [6.61, 3.93, 24.79], [3.27, 2.0, 24.81], [3.2, 5.94, 24.81], [5.2, 2.03, 25.03], [2.1, 7.33, 25.63], [2.11, 4.55, 25.65], [5.71, 5.78, 26.02], [3.09, 2.0, 26.77], [0.06, 0.92, 27.19], [0.83, 5.64, 27.9], [3.67, 6.08, 27.87], [2.22, 3.81, 28.04], [2.26, 0.01, 27.98], [5.61, 5.93, 27.96], [0.45, 1.87, 28.99], [1.39, 6.85, 29.98], [3.9, 4.07, 29.81], [4.05, 0.54, 29.79], [5.56, 6.12, 29.9], [6.5, 4.42, 52.06], [0.89, 2.43, 51.25], [0.89, 2.43, 48.8], [5.34, 2.43, 47.95], [5.33, 2.43, 45.5], [6.43, 4.41, 44.65], [6.45, 4.41, 42.2], [0.84, 2.43, 41.35], [0.86, 2.43, 38.9], [5.31, 2.43, 38.04], [5.3, 2.45, 35.59], [6.42, 4.41, 34.68], [6.46, 4.4, 32.19], [0.83, 2.46, 31.24], [6.51, 4.42, 53.6], [6.5, 0.44, 52.06], [0.89, 6.41, 51.25], [0.89, 6.4, 48.8], [5.34, 6.4, 47.95], [5.33, 6.4, 45.5], [6.43, 0.44, 44.65], [6.45, 0.44, 42.2], [0.84, 6.4, 41.35], [0.86, 6.4, 38.9], [5.31, 6.4, 38.04], [5.35, 6.39, 35.6], [6.4, 0.46, 34.75], [6.43, 0.58, 32.31], [0.83, 6.51, 31.63], [6.51, 0.45, 53.6], [3.15, 6.41, 52.06], [4.25, 4.42, 51.25], [4.24, 4.42, 48.8], [1.99, 4.41, 47.95], [1.97, 4.41, 45.5], [3.08, 6.4, 44.65], [3.09, 6.4, 42.2], [4.19, 4.41, 41.35], [4.21, 4.41, 38.9], [1.96, 4.41, 38.04], [1.95, 4.4, 35.6], [3.09, 6.39, 34.8], [3.09, 6.37, 32.38], [4.14, 4.35, 31.57], [3.16, 6.41, 53.6], [3.15, 2.43, 52.06], [4.25, 0.44, 51.25], [4.24, 0.44, 48.8], [1.99, 0.44, 47.95], [1.97, 0.44, 45.5], [3.08, 2.43, 44.65], [3.09, 2.43, 42.2], [4.19, 0.44, 41.35], [4.21, 0.44, 38.9], [1.96, 0.44, 38.04], [1.95, 0.42, 35.61], [3.03, 2.41, 34.76], [2.98, 2.39, 32.32], [4.15, 0.43, 31.56], [3.16, 2.44, 53.6]], "largest_force_eV_per_A": 0.045}, "notes_on_the_results": {"warnings": ["In r²SCAN's narrower gaps the two crystals' bands overlap, so charge that passes between them may make the offsets too small.", "The joined cell has rearranged, moving an atom of F in AgAuF₄ by 2.5 Å, and another search could end elsewhere.", "The crystals have begun to react or mix, and the values include that. These atoms have lost at least half of their shortest bonds to their own crystal, and are bonded to the other: 1 Au of AgAuF₄ (from F to Ge) and 3 F of AgAuF₄ (from Au to Ge).", "Alone, the slab of Ge has rearranged, moving an atom of Ge by 1.4 Å. Its bare levels are that slab's, and the work is measured against it."]}, "run_times": ["structure search with the learned potential PET-MAD and D3 (144 atoms): 315 s on 16 vCPUs (AMD EPYC).", "r²SCAN+rVV10 potentials and edges of a bulk crystal in our DFT code, 2 runs (2 to 12 atoms): 3 to 5 s each on 16 vCPUs (AMD EPYC).", "HSE06 band edges of a bulk crystal in our DFT code, 2 runs (2 to 12 atoms): 4 to 8 s each on 16 vCPUs (AMD EPYC).", "r²SCAN+rVV10 relaxation of a slab in our DFT code, 3 runs (60 to 144 atoms): 101 to 378 s each on 16 vCPUs (AMD EPYC).", "r²SCAN+rVV10 single point of a slab in our DFT code, 3 runs (60 to 144 atoms): 63 to 1,229 s each on 16 vCPUs (Intel Xeon)."]}